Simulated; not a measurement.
{"formula": "Mg3MnN3", "space_group": "P6_3/mmc", "property": "altermagnetism and spin splitting", "method": {"name": "r²SCAN", "program": "dft", "known_error": "Its classing of a given order agreed with a second analysis for all 137 antiferromagnets in our tests, so it is as sure as the calculated order and structure."}, "notes": ["The remaining notes are on the crystal's structure and ground state.", "r²SCAN can choose the wrong magnetic order, or give one to a crystal that really has none."], "caution": "The crystal's structure or ground state is in some doubt; see the notes after the results.", "structure": {"cell": {"a": 6.857, "c": 4.302}, "sites": [["Mg", "6h", 0.8284, 0.6568, 0.25], ["Mn", "2c", "1/3", "2/3", 0.25], ["N", "6h", 0.1848, 0.3696, 0.25]], "relaxed_in": "r²SCAN", "starting_structure": "a guess, made by putting other elements into another crystal's structure, and relaxing or resizing it with learned potentials"}, "values": {"is_altermagnet": false, "largest_spin_moment_within_a_sphere_μB": 1.59}, "ground_state": {"method": "r²SCAN", "program": "dft", "energy_above_hull_meV_per_atom": 119, "magnetic_order": "antiferromagnetic"}, "notes_on_the_results": {"notes": ["In the calculated order, spins are parallel out to 4.30 Å, and opposed in all of the Mn–Mn pairs at 4.51 Å. The real crystal's pattern can be another.", "It isn't an altermagnet, since an inversion takes one spin's atoms to the other's, which makes the two spins' bands the same at every k-point. None of the orders that were searched is one.", "The remaining notes are on the crystal's structure and ground state.", "The crystal's relaxation began in space group P6_3/m with 14 atoms in the primitive cell, and ended within 0.03 Å of the higher symmetry of space group P6_3/mmc.", "Another structure of this formula, one built by analogy with a form of Ca₃MnN₃, in space group Cmcm, lies 36 meV per atom below the crystal.", "Without a U, the gap in r²SCAN of a compound with moments on an open d shell can be several times too narrow."]}}